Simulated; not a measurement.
{"formula": "AcSBr", "space_group": "P2_1/c", "property": "band gap", "method": {"name": "HSE06, without phonons or spin–orbit coupling, but for the values that name the coupling", "program": "dft", "known_error": "In our tests on crystals other than halides to which it gave 4 to 6 eV, HSE06 missed 14 measured band gaps by 0.4 eV on average, nearly always too narrow, and 28 edges of absorption by as much, either way."}, "notes": ["HSE06's band edges were sought on its k-mesh, at points where the ground state's bands lie at or near their edges, and where its own levels pointed to a narrower gap. So a place that symmetry doesn't fix is usually taken from those bands, and is only rough.", "The change that spin–orbit coupling makes to the gap is from HSE06 made self-consistent with it.", "Coordinates of k are in the reciprocal axes of the conventional cell."], "values": {"band_gap_eV": 4.12, "gap_type": "indirect", "valence_top_at": "near k = (0.5, 0.33, 0)", "conduction_bottom_at": "Γ", "least_direct_gap_eV": 4.21, "least_direct_gap_at": "zone-boundary point k = (0.5, 0, 0)", "band_gap_with_spin_orbit_eV": 4.13, "least_direct_gap_with_spin_orbit_eV": 4.18}, "structure": {"cell": {"a": 7.373, "b": 7.382, "c": 7.174, "beta": 98.21}, "sites": [["Ac", "4e", 0.1888, 0.0299, 0.2853], ["S", "4e", 0.0438, 0.7427, 0.5062], ["Br", "4e", 0.4048, 0.0999, 0.724]], "relaxed_in": "r²SCAN+rVV10", "starting_structure": "a guess, made by putting other elements into another crystal's structure, and relaxing or resizing it with learned potentials"}, "ground_state": {"method": "r²SCAN+rVV10", "program": "dft", "energy_above_hull_meV_per_atom": 4, "band_gap_eV": 3.6, "band_gap_with_spin_orbit_eV": 3.61, "magnetic_order": "none"}, "run_times": {"this_property": ["HSE06 single point with band energies, 2 runs (12 atoms): 48 s (12 k-points, bands at 2 k-points) and 68 s (16 k-points, bands at 7 k-points) on 16 vCPUs (Intel Xeon).", "HSE06+SOC single point with band energies (12 atoms, 12 k-points, bands at 2 k-points): 16 min on 32 vCPUs (Intel Xeon).", "Together these used 9.3 vCPU-hours."]}}